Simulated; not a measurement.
{"formula": "SrRu3Sn6", "space_group": "Cmcm", "property": "plasma frequency and Fermi velocity", "method": {"name": "r²SCAN", "program": "The DFT code and BoltzTraP2 26.3.1", "known_error": "In our tests on 28 metals, its plasma frequencies missed the measured ones by 13% in the median and were mostly too high, most of all in the magnets Fe and FeSn, at 1.7 and 2.6 times the measured."}, "notes": ["BoltzTraP2 interpolated the bands from 570 irreducible k-points. The sums over the Fermi surface are at 300 K, without spin–orbit coupling. The plasma frequency is Drude's, unscreened. All electrons are taken to have one mean free path λ, which isn't calculated. Correlations that make electrons heavier are left out."], "structure": {"cell": {"a": 8.077, "b": 26.203, "c": 4.413}, "sites": [["Sr", "4c", 0, 0.0913, 0.25], ["Ru", "4c", 0, 0.537, 0.25], ["Ru", "8g", 0.1887, 0.716, 0.25], ["Sn", "4c", 0, 0.2519, 0.25], ["Sn", "4c", 0, 0.6346, 0.25], ["Sn", "8g", 0.1885, 0.8246, 0.25], ["Sn", "8g", 0.197, 0.4523, 0.25]], "relaxed_in": "r²SCAN", "starting_structure": "a guess, made by putting other elements into another crystal's structure, and relaxing or resizing it with learned potentials"}, "values": {"plasma_frequency_eV": 2.43, "rms_fermi_velocity_1e5_m_per_s": 3.68, "resistivity_times_mean_free_path_1e-16_ohm_m2": 34.8, "lowest_plasma_frequency_eV": 0.87, "highest_plasma_frequency_eV": 3.27, "resistivity_times_mean_free_path_along_best_axis_1e-16_ohm_m2": 19.9, "resistivity_times_mean_free_path_along_worst_axis_1e-16_ohm_m2": 221}, "ground_state": {"method": "r²SCAN", "program": "dft", "energy_above_hull_meV_per_atom": 4, "magnetic_order": "none"}, "notes_on_the_results": {"notes": ["The plasma frequency is 3.27 eV along c, 2.50 along a and 0.87 along b, with a root mean square of 2.43. On their own k-mesh, these sums have 0.39 states per eV and atom at the Fermi level.", "The resistivity times λ is 19.9 × 10⁻¹⁶ Ω m² along c, 31.8 along a and 221 along b, with a harmonic mean of 34.8."]}, "run_times": {"this_property": ["r²SCAN single point with band energies, 7 runs (20 atoms, 112 k-points): from 15 s (bands at 44 k-points) to 3.0 min (bands at 320 k-points) on 16 vCPUs, summing to 11 min.", "BoltzTraP2, band interpolation and Boltzmann transport, 4 runs (20 atoms, 10 bands): from 3 s (44 irreducible k-points) to 5 s (570 irreducible k-points) on 4 vCPUs (AMD EPYC), summing to 14 s.", "Together these used 2.9 vCPU-hours."]}}